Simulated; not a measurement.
{"series": "Adsorption of the hydrides of Si, P, S and Cl on amorphous Al₂O₃ with 7.2 F per nm²", "what_changes": "the element", "about": "These values are gathered from the members' own records, and the series may have further members that aren't given here. A pair of members is compared in the methods that have both. The methods disagree on it if two put it in opposite orders, each by more than any stated margin, and it's otherwise too close to tell if one is within that margin. Signs are counted likewise. A percentage is null where the mean size is within the margin. Agreement between methods doesn't show that they're right.", "quantities": [{"quantity": "adsorption energy, in eV", "methods_and_checks": ["Plane-wave PAW DFT, with one adsorbate in a periodic slab's cell. A learned potential proposed the poses, r²SCAN+rVV10 relaxed the best, and the other functionals took its lowest structure, which they relaxed again on metals and left as it was elsewhere, so another form may be lower in them. Each value is for the lowest structure found in which the adsorbate stays whole, counted from the clean slab and the free adsorbate, and is negative for binding. A member that reacted in every start, or in effect in its lowest structure, is missing. Reactions weren't searched for and no barrier was calculated, so a member with no remark on a lower product may be only metastable too. Members can also differ in their cell, as each one's coverage shows, and unlike surfaces in their slab's thickness and in how fully they're ended."], "members": [{"member": "SiH4", "note": "0.9 per nm²; H partly bonded to the surface's Al at 1.98 Å; counted from a metastable form of the clean slab; its class is unchecked against measurements", "r²SCAN+rVV10": -0.45, "rev-vdW-DF2": -0.4, "RPBE-D3": -0.39, "HSE06-D3": -0.52, "ωB97M-V": -0.46}, {"member": "PH3", "note": "0.9 per nm²; P bonded to the surface's Al at 2.54 Å; counted from a metastable form of the clean slab; its class is unchecked against measurements", "r²SCAN+rVV10": -0.86, "rev-vdW-DF2": -0.8, "RPBE-D3": -0.81, "HSE06-D3": -0.94, "ωB97M-V": -0.82}, {"member": "H2S", "note": "0.9 per nm²; S bonded to the surface's Al at 2.50 Å, hydrogen-bonded, with 1 Al–F bond of the slab opened; counted from a metastable form of the clean slab; its class is unchecked against measurements", "r²SCAN+rVV10": -0.9, "rev-vdW-DF2": -0.86, "RPBE-D3": -0.89, "HSE06-D3": -0.94, "ωB97M-V": -0.86}, {"member": "HCl", "note": "0.9 per nm²; Cl bonded to the surface's Al at 2.48 Å, hydrogen-bonded, with 1 Al–F bond of the slab opened; counted from a metastable form of the clean slab; its class is unchecked against measurements", "r²SCAN+rVV10": -0.68, "rev-vdW-DF2": -0.62, "RPBE-D3": -0.59, "HSE06-D3": -0.66, "ωB97M-V": -0.59}], "agreement": {"margin": 0.05, "all methods": {"on_each_member's_sign": {"agree": 4, "disagree": 0}, "on_each_pair's_order": {"agree": 5, "disagree": 0, "too_close_to_tell": 1}}, "rev-vdW-DF2 against r²SCAN+rVV10": {"on_each_member's_sign": {"agree": 4, "disagree": 0}, "on_each_pair's_order": {"agree": 5, "disagree": 0, "too_close_to_tell": 1}, "mean_difference": 0.0525, "mean_absolute_difference_as_percent_of_the_mean_size": 7.3, "mean_absolute_difference_in_changes_between_members_as_percent_of_their_mean_size": 4.6}, "RPBE-D3 against r²SCAN+rVV10": {"on_each_member's_sign": {"agree": 4, "disagree": 0}, "on_each_pair's_order": {"agree": 5, "disagree": 0, "too_close_to_tell": 1}, "mean_difference": 0.0525, "mean_absolute_difference_as_percent_of_the_mean_size": 7.3, "mean_absolute_difference_in_changes_between_members_as_percent_of_their_mean_size": 16.3}, "HSE06-D3 against r²SCAN+rVV10": {"on_each_member's_sign": {"agree": 4, "disagree": 0}, "on_each_pair's_order": {"agree": 5, "disagree": 0, "too_close_to_tell": 1}, "mean_difference": -0.0425, "mean_absolute_difference_as_percent_of_the_mean_size": 7.3, "mean_absolute_difference_in_changes_between_members_as_percent_of_their_mean_size": 21.6}, "ωB97M-V against r²SCAN+rVV10": {"on_each_member's_sign": {"agree": 4, "disagree": 0}, "on_each_pair's_order": {"agree": 5, "disagree": 0, "too_close_to_tell": 1}, "mean_difference": 0.04, "mean_absolute_difference_as_percent_of_the_mean_size": 6.2, "mean_absolute_difference_in_changes_between_members_as_percent_of_their_mean_size": 19.6}}}]}